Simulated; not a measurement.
{"material": "P-62m Pd₂Si(11-21) on Pnma NdRhO₃(011)", "family": "metals on semiconductors and insulators", "design": {"substrate": "NdRhO3", "film": "Pd2Si", "fit": 1}, "method": "One abrupt interface between two stoichiometric slabs in vacuum, at 0 K, with the film strained to the substrate. Indices are on the axes of each space group's standard setting. Each crystal was relaxed beforehand in r²SCAN+rVV10 in VASP. The learned potential PET-MAD ranked its faces and endings, and with D3 chose the arrangement, and but for magnetic metals and some other magnets set the film's thinning and inner displacements and each slab's far face, which DFT holds as they are. r²SCAN+rVV10 in our DFT code (PAW, 480 eV, dipole correction) relaxed up to 6 Å on each side of the interface, and the same atoms of each slab alone, for up to three pairs of endings. The values are those of the pair with the highest work of separation less the cost of its two cuts, which is the potential's less what the bare slabs gain in DFT. Band edges are those of the unstrained bulk crystals in HSE06, plus any spin–orbit shift from r²SCAN in VASP, lined up by the atoms' potentials in each slab's middle, and followed to the interface along any field there.", "check_against_measurements": {"summary": "The barriers were compared with published measurements on 249 pairs, whatever face was measured and with a pair's two barriers related by its measured gap, and were 0.45 eV off for electrons and 0.53 for holes (root mean square), with the largest misses on wide gaps. Their differences between two substrates under one metal beat predicting none, though for electrons only narrowly without the gaps of over 5 eV, but those between two metals on one substrate didn't: they were 0.44 eV off against 0.38, though 70% of those measured at 0.2 eV or more had the right sign. The works were compared with those of 62 pairs, mostly from liquid drops on ceramics or glass and then raised by 28% (the median by which the solid metals' calculated surface energies exceed their liquids' measured surface tensions), and were 0.76 J/m² too high on average, most of all on nitrides, SiC and diamond, and their differences were worse than predicting none (1.04 against 0.54 J/m²). The dipole is unchecked. Where two metals' barriers were calculated to differ by 0.65 eV or more, the measured difference was typically a third of that, so a ranking of metals is the calculation's, and may not hold in real contacts. The 25 electron barriers that were calculated at 0.6 eV or less, with 1.5 eV or more for holes, were 0.5 eV too low on average. About a fifth of the library was added after this comparison: most of its magnets, ordered alloys and semimetals, every crystal of over 24 atoms, and those with Pr, Nd or a noble gas. Eleven electron barriers with those metals, seven of them Cr's, were then 0.77 eV off, or 0.43 without Cr on BN, which was 2.2 eV too low. Three more were stopped unfinished.", "properties": {"electron barrier": {"bar": "missed, with an error in a change of substrate of 0.63 eV, against a bar of 0.40 and 1.31 for predicting no change", "least_change_taken_as_resolved": "0.65 eV"}, "hole barrier": {"bar": "missed, with an error in a change of substrate of 0.80 eV, against a bar of 0.40 and 1.71 for predicting no change", "least_change_taken_as_resolved": "0.8 eV"}}, "failed": {"a barrier's change between two metals on one substrate": "an error of 0.44 eV, against a bar of 0.40 and 0.38 for predicting no change", "work of separation": "an error in a change of 1.04 J/m², against a bar of 0.45 and 0.54 for predicting no change"}}, "known_limit": "Against measurements of liquid metals on crystals with a gap, this method's works of separation did worse than predicting no change. They are those of ideal, clean faces, and can be many times the measured ones, above all on diamond, SiC and nitrides.", "warnings": ["The 4f electrons of Nd are held in the core, as for a trivalent atom, by pslibrary's PAW files with an added f projector that was set by agreement with VASP.", "In real NdRhO₃, 4f levels can lie inside this gap, which may then be narrower, and neither code has them.", "Nothing tests how far the two crystals would react in time, or whether this interface could be grown. Other faces, endings or oxygen contents can give very different values."], "caution": "Some of these results are doubtful; see the notes after them.", "substrate": {"formula": "NdRhO3", "space_group": "Pnma", "lattice_lengths_A": [5.823, 7.769, 5.342], "face": "(011)", "cells_in_the_ending": 1, "outer_planes_before_relaxing": "Rh, O₂ at 0.6 Å, Nd₂O₂ at 1.1 Å, O₂ at 1.6 Å (the cut goes through a plane of Rh₂, and leaves it partly filled, with Rh)", "on_the_relaxed_bare_face": "each element's outermost atom lies at a depth of 0.0 Å for O, 0.1 Å for Rh and 0.3 Å for Nd", "hse06_gap_eV": 2.26, "r2scan_rvv10_gap_without_spin_orbit_coupling_eV": 0.92, "spin_orbit_coupling_included": true, "bare_ionisation_energy_eV": 4.8, "bare_electron_affinity_eV": 2.54}, "film": {"formula": "Pd2Si", "space_group": "P-62m", "lattice_lengths_A": [6.466, 6.466, 3.492], "face": "(11-21)", "cells_in_the_ending": 1, "outer_planes_before_relaxing": "Pd₂Si₂, Pd₃ at 0.6 Å, PdSi at 1.2 Å, Pd₂Si₂ at 2.5 Å", "on_the_relaxed_bare_face": "each element's outermost atom lies at a depth of 0.0 Å for Si and 0.0 Å for Pd", "note": "The lattice lengths are the unstrained crystal's, and the bare levels the strained film's.", "bare_work_function_eV": 5.08}, "fit": "2 cells of Pd₂Si(11-21) on 2 of NdRhO₃(011), with [11-2-6] along [01-1], in 109.8 Å² and 290 atoms; the film is strained by +4.0% and −0.9% in the plane and −1.7% along its normal", "values": {"electron_barrier_eV": 1.0, "hole_barrier_eV": 1.26, "work_of_separation_J_per_m2": 2.47, "shortest_distance_across_A": 1.64, "interface_dipole_eV": 1.54}, "standard_errors": {}, "definitions": {"electron_barrier_eV": "The substrate's conduction edge less the Fermi level.", "hole_barrier_eV": "The Fermi level less the substrate's valence edge.", "work_of_separation_J_per_m2": "The energy to part the interface into two relaxed slabs, with the film still strained.", "shortest_distance_across_A": "The shortest distance between an atom of the substrate and one of the film.", "interface_dipole_eV": "How far joining raises the film's levels against the substrate's, from where a common vacuum level puts them."}, "search": ["the learned potential PET-MAD, with D3's dispersion, relaxed 48 placings of 3 pairs of endings, and has a work of separation of 2.47 J/m² for this one", "NdRhO₃ ends, before relaxing and in one cell of its face, in Rh, O₂ at 0.6 Å, Nd₂O₂ at 1.1 Å, O₂ at 1.6 Å (the cut goes through a plane of Rh₂, and leaves it partly filled, with Rh)", "Pd₂Si ends, before relaxing and in one cell of its face, in Pd₂Si₂, Pd₃ at 0.6 Å, PdSi at 1.2 Å, Pd₂Si₂ at 2.5 Å", "the potential has no spin, and was given La in place of Nd"], "other_endings": ["in the same DFT with NdRhO₃ ending in another arrangement of the same planes, which ranks 0.09 J/m² behind: electron barrier 1.19 eV, hole barrier 1.07 eV, dipole +1.06 eV and work of separation 2.42 J/m², with a bare ionisation energy of 5.09 eV for NdRhO₃ and Si–O nearest across (its joined cell's furthest atom, of Pd, moved 1.01 Å; less sure, for states deep in a bare slab's gap, a rearranged bare slab and the start of a reaction or of mixing)", "in the same DFT with NdRhO₃ ending in O, Rh at 0.6 Å, O at 1.2 Å, Nd₂O₂ at 1.7 Å (the cut goes through a plane of O₂, and leaves it partly filled, with O), which ranks 0.42 J/m² behind: electron barrier 0.88 eV, hole barrier 1.39 eV, dipole +0.48 eV and work of separation 2.08 J/m², with a bare ionisation energy of 5.99 eV for NdRhO₃ and Si–O nearest across (its joined cell's furthest atom, of Si, moved 1.55 Å; less sure, for states deep in a bare slab's gap, a rearranged joined cell and the start of a reaction or of mixing)"], "bonding": "shortest distance across 1.64 Å (Si–O, the film's atom first); contacts within 1.17 times their covalent radii and 0.7 Å of both atoms' shortest: Si–O 3.6 per nm² at 1.64–1.70 Å, Pd–O 2.7 per nm² at 2.20–2.36 Å, Si–Rh 1.8 per nm² at 2.25–2.27 Å, Pd–Rh 4.6 per nm² at 2.59–2.88 Å, Pd–Nd 3.6 per nm² at 2.99–3.45 Å, Si–Nd 0.9 per nm² at 3.40 Å", "structure": {"cell_A": [[0.0, 9.428, 0.0], [-11.646, 0.0, 0.0], [0.0, 0.0, 48.0]], "symbols": "Rh O O Nd Nd O O O O Rh Rh O O O O Nd Nd O O Rh Rh O O Nd Nd O O O O Rh Rh O O O O Nd Nd O O Rh Rh O O Nd Nd O O O O Rh Rh O O O O Nd Nd O O Rh Rh O O Nd Nd O O O O Rh Rh O O O O Nd Nd O O Rh Rh O O Nd Nd O O O O Rh Rh O O O O Nd Nd O O Rh Rh O O Nd Nd O O O O Rh Rh O O O O Nd Nd O O Rh Rh O O Nd Nd O O O O Rh Rh O O O O Nd Nd O O Rh Rh O O Nd Nd O O O O Rh Rh O O O O Nd Nd O O Rh Rh O O Nd Nd O O O O Rh Rh O O O O Nd Nd O O Rh Rh O O Nd Nd O O O O Rh Rh O O O O Nd Nd O O Rh Si Pd Pd Pd Pd Pd Pd Si Si Si Pd Pd Pd Pd Pd Pd Si Si Si Pd Pd Pd Pd Pd Pd Si Si Si Pd Pd Pd Pd Pd Pd Si Si Si Pd Pd Pd Pd Pd Pd Si Si Si Pd Pd Pd Pd Pd Pd Si Si Si Pd Pd Pd Pd Pd Pd Si Si Si Pd Pd Pd Pd Pd Pd Si Si Si Pd Pd Pd Pd Pd Pd Si Si Si Pd Pd Pd Pd Pd Pd Si Si", "substrate_atoms": 200, "positions_from_the_learned_potential_A": [[-3.1, 5.49, 7.49], [-1.74, 1.47, 7.63], [-1.38, 6.21, 7.45], [-0.25, 3.3, 7.95], [-2.43, 8.75, 7.77], [-4.54, 1.66, 8.18], [-4.69, 6.31, 7.53], [-2.54, 3.95, 8.53], [-0.29, 8.57, 8.32], [-5.98, 6.72, 8.97], [-2.89, 2.09, 9.15], [-2.99, 0.12, 9.81], [-5.63, 4.76, 9.73], [-1.05, 2.3, 10.17], [-1.77, 6.99, 10.24], [-5.42, 0.38, 10.18], [-3.34, 5.21, 10.45], [-4.06, 2.67, 10.78], [-4.66, 7.35, 10.61], [-2.92, 8.26, 11.39], [-5.8, 3.53, 11.38], [-1.76, 4.42, 12.01], [-1.12, 9.14, 11.98], [-0.4, 6.62, 12.34], [-2.49, 1.87, 12.36], [-4.68, 4.84, 12.57], [-4.05, 0.13, 12.57], [-2.72, 6.99, 13.0], [-0.19, 2.28, 13.0], [-5.82, 0.35, 13.62], [-2.91, 5.06, 13.62], [-3.11, 3.13, 14.23], [-5.63, 7.84, 14.23], [-1.14, 5.28, 14.66], [-1.77, 0.57, 14.66], [-5.38, 3.54, 14.83], [-3.36, 8.25, 14.83], [-4.05, 5.68, 15.24], [-4.68, 0.97, 15.24], [-2.91, 1.86, 15.82], [-5.82, 6.58, 15.82], [-1.77, 7.47, 16.4], [-1.14, 2.76, 16.4], [-0.45, 0.18, 16.81], [-2.47, 4.9, 16.81], [-4.68, 7.87, 16.97], [-4.05, 3.15, 16.97], [-2.72, 0.59, 17.4], [-0.19, 5.31, 17.4], [-5.82, 3.37, 18.02], [-2.91, 8.09, 18.02], [-3.11, 6.16, 18.64], [-5.63, 1.44, 18.64], [-1.14, 8.31, 19.06], [-1.77, 3.6, 19.06], [-5.38, 6.56, 19.23], [-3.36, 1.85, 19.23], [-4.05, 8.71, 19.64], [-4.68, 3.99, 19.64], [-2.91, 4.89, 20.22], [-5.82, 0.17, 20.22], [-1.77, 1.07, 20.8], [-1.14, 5.78, 20.8], [-0.45, 3.21, 21.21], [-2.47, 7.93, 21.21], [-4.68, 1.47, 21.38], [-4.05, 6.18, 21.38], [-2.72, 3.62, 21.8], [-0.19, 8.33, 21.8], [-5.82, 6.4, 22.42], [-2.91, 1.69, 22.42], [-3.11, 9.18, 23.04], [-5.63, 4.47, 23.04], [-1.15, 1.93, 23.49], [-1.76, 6.66, 23.47], [-5.44, 0.2, 23.67], [-3.34, 4.88, 23.66], [-4.06, 2.31, 24.07], [-4.71, 7.04, 24.03], [-2.92, 7.93, 24.59], [-5.83, 3.23, 24.7], [-1.77, 4.0, 25.18], [-1.23, 8.83, 25.28], [-0.37, 6.16, 25.61], [-2.55, 1.67, 25.89], [-4.71, 4.46, 25.95], [-4.06, 9.2, 25.82], [-2.71, 6.54, 26.05], [-0.11, 1.92, 26.23], [-5.79, 0.01, 26.96], [-2.8, 4.63, 26.86], [-3.06, 2.93, 27.81], [-5.44, 7.62, 27.64], [-1.01, 4.82, 27.63], [-1.67, 0.44, 28.0], [-5.4, 3.4, 28.09], [-3.02, 7.98, 27.8], [-3.61, 5.4, 28.54], [-4.51, 0.69, 28.39], [-6.43, 6.92, 29.26], [-8.93, 5.49, 7.49], [-7.56, 1.47, 7.63], [-7.2, 6.21, 7.45], [-6.07, 3.3, 7.95], [-8.25, 8.75, 7.77], [-10.36, 1.66, 8.18], [-10.52, 6.31, 7.53], [-8.37, 3.95, 8.53], [-6.11, 8.57, 8.32], [-0.15, 6.72, 8.97], [-8.71, 2.09, 9.15], [-8.81, 0.12, 9.81], [-11.46, 4.76, 9.73], [-6.87, 2.3, 10.17], [-7.59, 6.99, 10.24], [-11.24, 0.38, 10.18], [-9.16, 5.21, 10.45], [-9.88, 2.67, 10.78], [-10.48, 7.35, 10.61], [-8.74, 8.26, 11.39], [-11.63, 3.53, 11.38], [-7.58, 4.42, 12.01], [-6.94, 9.14, 11.98], [-6.22, 6.62, 12.34], [-8.31, 1.87, 12.36], [-10.5, 4.84, 12.57], [-9.88, 0.13, 12.57], [-8.54, 6.99, 13.0], [-6.02, 2.28, 13.0], [0.0, 0.35, 13.62], [-8.73, 5.06, 13.62], [-8.93, 3.13, 14.23], [-11.45, 7.84, 14.23], [-6.96, 5.28, 14.66], [-7.59, 0.57, 14.66], [-11.2, 3.54, 14.83], [-9.18, 8.25, 14.83], [-9.88, 5.68, 15.24], [-10.5, 0.97, 15.24], [-8.73, 1.86, 15.82], [0.0, 6.58, 15.82], [-7.59, 7.47, 16.4], [-6.96, 2.76, 16.4], [-6.27, 0.18, 16.81], [-8.29, 4.9, 16.81], [-10.5, 7.87, 16.97], [-9.88, 3.15, 16.97], [-8.54, 0.59, 17.4], [-6.02, 5.31, 17.4], [0.0, 3.37, 18.02], [-8.73, 8.09, 18.02], [-8.93, 6.16, 18.64], [-11.45, 1.44, 18.64], [-6.96, 8.31, 19.06], [-7.59, 3.6, 19.06], [-11.2, 6.56, 19.23], [-9.18, 1.85, 19.23], [-9.88, 8.71, 19.64], [-10.5, 3.99, 19.64], [-8.73, 4.89, 20.22], [0.0, 0.17, 20.22], [-7.59, 1.07, 20.8], [-6.96, 5.78, 20.8], [-6.27, 3.21, 21.21], [-8.29, 7.93, 21.21], [-10.5, 1.47, 21.38], [-9.88, 6.18, 21.38], [-8.54, 3.62, 21.8], [-6.02, 8.33, 21.8], [0.0, 6.4, 22.42], [-8.73, 1.69, 22.42], [-8.93, 9.18, 23.04], [-11.45, 4.47, 23.04], [-7.04, 1.95, 23.6], [-7.54, 6.64, 23.54], [-11.26, 0.16, 23.68], [-9.1, 4.85, 23.7], [-9.82, 2.3, 24.07], [-10.46, 7.02, 24.02], [-8.71, 7.95, 24.64], [-11.61, 3.18, 24.64], [-7.55, 4.13, 25.42], [-6.99, 8.89, 25.37], [-6.22, 6.36, 25.76], [-8.38, 1.67, 25.9], [-10.38, 4.33, 25.95], [-9.89, 9.16, 25.82], [-8.59, 6.66, 26.22], [-6.01, 1.98, 26.32], [-0.1, 9.41, 26.93], [-8.6, 4.75, 27.08], [-8.66, 2.95, 27.96], [-0.15, 7.5, 27.57], [-6.9, 5.29, 28.05], [-7.51, 0.27, 28.11], [-11.11, 3.04, 28.14], [-9.44, 7.96, 27.91], [-9.81, 5.39, 28.63], [-10.51, 0.67, 28.35], [-0.64, 6.13, 29.12], [-0.27, 2.86, 40.55], [-0.27, 5.18, 40.52], [-0.27, 7.88, 40.03], [-7.6, 5.74, 40.09], [-4.58, 5.75, 40.09], [-3.86, 8.48, 39.56], [-8.32, 8.47, 39.57], [-2.24, 6.3, 39.63], [-9.94, 6.31, 39.63], [-0.27, 0.17, 38.39], [-0.27, 2.6, 38.17], [-0.27, 5.39, 37.8], [-1.85, 7.78, 37.75], [-10.33, 7.78, 37.75], [-3.8, 5.79, 37.37], [-8.38, 5.79, 37.37], [-2.21, 3.63, 37.12], [-9.97, 3.64, 37.12], [-0.27, 7.13, 36.01], [-0.27, 0.14, 35.95], [-0.26, 2.91, 35.49], [-1.82, 5.31, 35.45], [-10.36, 5.32, 35.45], [-9.69, 8.11, 35.07], [-2.53, 8.07, 34.97], [-8.08, 5.96, 34.95], [-4.13, 5.86, 34.9], [-0.21, 4.61, 33.61], [-0.23, 7.01, 33.68], [-0.48, 0.35, 33.07], [-7.69, 7.62, 33.29], [-4.63, 7.4, 33.21], [-9.63, 5.37, 32.66], [-2.54, 5.56, 32.74], [-2.16, 8.05, 32.42], [-9.99, 8.54, 32.64], [-6.26, 6.71, 31.5], [-0.4, 4.43, 31.17], [-0.05, 7.62, 31.11], [-1.91, 0.22, 30.44], [-10.4, 0.54, 30.61], [-3.7, 7.51, 30.7], [-8.68, 7.66, 30.79], [-2.64, 5.38, 29.93], [-10.15, 5.71, 30.24], [-6.09, 7.57, 40.55], [-6.09, 0.47, 40.52], [-6.09, 3.17, 40.03], [-1.78, 1.03, 40.09], [-10.4, 1.03, 40.09], [-9.69, 3.76, 39.56], [-2.49, 3.76, 39.57], [-8.06, 1.59, 39.63], [-4.11, 1.59, 39.63], [-6.09, 4.89, 38.39], [-6.09, 7.32, 38.17], [-6.09, 0.68, 37.8], [-7.67, 3.06, 37.75], [-4.51, 3.06, 37.75], [-9.62, 1.08, 37.37], [-2.56, 1.08, 37.37], [-8.03, 8.35, 37.12], [-4.15, 8.35, 37.12], [-6.09, 2.42, 36.01], [-6.09, 4.85, 35.95], [-6.08, 7.63, 35.49], [-7.64, 0.6, 35.45], [-4.54, 0.6, 35.45], [-3.82, 3.35, 35.05], [-8.42, 3.31, 34.94], [-2.21, 1.19, 34.89], [-9.97, 1.23, 34.84], [-6.04, 9.37, 33.65], [-6.05, 2.35, 33.66], [-6.5, 5.07, 33.26], [-1.8, 2.82, 33.15], [-10.46, 2.67, 32.94], [-3.69, 0.66, 32.75], [-8.24, 0.89, 32.62], [-8.07, 3.34, 32.41], [-4.09, 3.29, 32.58], [-0.53, 2.02, 31.21], [-6.01, 9.05, 31.2], [-5.76, 2.37, 30.95], [-7.68, 4.97, 30.67], [-4.73, 4.93, 31.06], [-8.5, 2.47, 30.18], [-2.84, 2.88, 30.49], [-7.65, 0.36, 29.76], [-4.23, 0.74, 30.01]], "relaxed_positions_A": [[-3.1, 5.49, 7.49], [-1.74, 1.47, 7.63], [-1.38, 6.21, 7.45], [-0.25, 3.3, 7.95], [-2.43, 8.75, 7.77], [-4.54, 1.66, 8.18], [-4.69, 6.31, 7.53], [-2.54, 3.95, 8.53], [-0.29, 8.57, 8.32], [-5.98, 6.72, 8.97], [-2.89, 2.09, 9.15], [-2.99, 0.12, 9.81], [-5.63, 4.76, 9.73], [-1.05, 2.3, 10.17], [-1.77, 6.99, 10.24], [-5.42, 0.38, 10.18], [-3.34, 5.21, 10.45], [-4.06, 2.67, 10.78], [-4.66, 7.35, 10.61], [-2.92, 8.26, 11.39], [-5.8, 3.53, 11.38], [-1.76, 4.42, 12.01], [-1.12, 9.14, 11.98], [-0.4, 6.62, 12.34], [-2.49, 1.87, 12.36], [-4.68, 4.84, 12.57], [-4.05, 0.13, 12.57], [-2.72, 6.99, 13.0], [-0.19, 2.28, 13.0], [-5.82, 0.35, 13.62], [-2.91, 5.06, 13.62], [-3.11, 3.13, 14.23], [-5.63, 7.84, 14.23], [-1.14, 5.28, 14.66], [-1.77, 0.57, 14.66], [-5.38, 3.54, 14.83], [-3.36, 8.25, 14.83], [-4.05, 5.68, 15.24], [-4.68, 0.97, 15.24], [-2.91, 1.86, 15.82], [-5.82, 6.58, 15.82], [-1.77, 7.47, 16.4], [-1.14, 2.76, 16.4], [-0.45, 0.18, 16.81], [-2.47, 4.9, 16.81], [-4.68, 7.87, 16.97], [-4.05, 3.15, 16.97], [-2.72, 0.59, 17.4], [-0.19, 5.31, 17.4], [-5.82, 3.37, 18.02], [-2.91, 8.09, 18.02], [-3.11, 6.16, 18.64], [-5.63, 1.44, 18.64], [-1.14, 8.31, 19.06], [-1.77, 3.6, 19.06], [-5.38, 6.56, 19.23], [-3.36, 1.85, 19.23], [-4.05, 8.71, 19.64], [-4.68, 3.99, 19.64], [-2.91, 4.89, 20.22], [-5.82, 0.17, 20.22], [-1.77, 1.07, 20.8], [-1.14, 5.78, 20.8], [-0.45, 3.21, 21.21], [-2.47, 7.93, 21.21], [-4.68, 1.47, 21.38], [-4.05, 6.18, 21.38], [-2.72, 3.62, 21.8], [-0.19, 8.33, 21.8], [-5.82, 6.4, 22.42], [-2.91, 1.69, 22.42], [-3.11, 9.18, 23.04], [-5.63, 4.47, 23.04], [-1.12, 1.91, 23.42], [-1.78, 6.62, 23.42], [-5.38, 0.2, 23.62], [-3.39, 4.88, 23.62], [-4.06, 2.31, 24.07], [-4.7, 7.03, 24.03], [-2.9, 7.91, 24.55], [-5.84, 3.22, 24.66], [-1.8, 3.97, 25.09], [-1.21, 8.85, 25.17], [-0.41, 6.09, 25.49], [-2.52, 1.65, 25.82], [-4.73, 4.49, 25.88], [-4.02, 9.22, 25.74], [-2.67, 6.5, 25.99], [-0.17, 1.92, 26.21], [-5.78, -0.03, 26.8], [-2.81, 4.61, 26.77], [-3.07, 2.89, 27.71], [-5.46, 7.55, 27.44], [-0.99, 4.76, 27.48], [-1.74, 0.34, 27.9], [-5.37, 3.4, 27.95], [-3.11, 7.93, 27.68], [-3.63, 5.41, 28.44], [-4.51, 0.65, 28.27], [-6.56, 7.07, 29.13], [-8.93, 5.49, 7.49], [-7.56, 1.47, 7.63], [-7.2, 6.21, 7.45], [-6.07, 3.3, 7.95], [-8.25, 8.75, 7.77], [-10.36, 1.66, 8.18], [-10.52, 6.31, 7.53], [-8.37, 3.95, 8.53], [-6.11, 8.57, 8.32], [-0.15, 6.72, 8.97], [-8.71, 2.09, 9.15], [-8.81, 0.12, 9.81], [-11.46, 4.76, 9.73], [-6.87, 2.3, 10.17], [-7.59, 6.99, 10.24], [-11.24, 0.38, 10.18], [-9.16, 5.21, 10.45], [-9.88, 2.67, 10.78], [-10.48, 7.35, 10.61], [-8.74, 8.26, 11.39], [-11.63, 3.53, 11.38], [-7.58, 4.42, 12.01], [-6.94, 9.14, 11.98], [-6.22, 6.62, 12.34], [-8.31, 1.87, 12.36], [-10.5, 4.84, 12.57], [-9.88, 0.13, 12.57], [-8.54, 6.99, 13.0], [-6.02, 2.28, 13.0], [0.0, 0.35, 13.62], [-8.73, 5.06, 13.62], [-8.93, 3.13, 14.23], [-11.45, 7.84, 14.23], [-6.96, 5.28, 14.66], [-7.59, 0.57, 14.66], [-11.2, 3.54, 14.83], [-9.18, 8.25, 14.83], [-9.88, 5.68, 15.24], [-10.5, 0.97, 15.24], [-8.73, 1.86, 15.82], [0.0, 6.58, 15.82], [-7.59, 7.47, 16.4], [-6.96, 2.76, 16.4], [-6.27, 0.18, 16.81], [-8.29, 4.9, 16.81], [-10.5, 7.87, 16.97], [-9.88, 3.15, 16.97], [-8.54, 0.59, 17.4], [-6.02, 5.31, 17.4], [0.0, 3.37, 18.02], [-8.73, 8.09, 18.02], [-8.93, 6.16, 18.64], [-11.45, 1.44, 18.64], [-6.96, 8.31, 19.06], [-7.59, 3.6, 19.06], [-11.2, 6.56, 19.23], [-9.18, 1.85, 19.23], [-9.88, 8.71, 19.64], [-10.5, 3.99, 19.64], [-8.73, 4.89, 20.22], [0.0, 0.17, 20.22], [-7.59, 1.07, 20.8], [-6.96, 5.78, 20.8], [-6.27, 3.21, 21.21], [-8.29, 7.93, 21.21], [-10.5, 1.47, 21.38], [-9.88, 6.18, 21.38], [-8.54, 3.62, 21.8], [-6.02, 8.33, 21.8], [0.0, 6.4, 22.42], [-8.73, 1.69, 22.42], [-8.93, 9.18, 23.04], [-11.45, 4.47, 23.04], [-6.99, 1.93, 23.52], [-7.58, 6.62, 23.48], [-11.22, 0.17, 23.64], [-9.15, 4.85, 23.66], [-9.84, 2.29, 24.06], [-10.46, 6.99, 24.03], [-8.71, 7.93, 24.6], [-11.63, 3.15, 24.61], [-7.57, 4.12, 25.31], [-6.96, 8.86, 25.21], [-6.27, 6.31, 25.64], [-8.33, 1.6, 25.77], [-10.39, 4.37, 25.83], [-9.9, 9.19, 25.75], [-8.55, 6.64, 26.2], [-6.02, 1.96, 26.26], [-0.13, 9.4, 26.84], [-8.61, 4.72, 26.98], [-8.7, 2.87, 27.77], [-0.18, 7.43, 27.41], [-6.95, 5.22, 28.02], [-7.59, 0.15, 27.83], [-11.05, 3.04, 28.05], [-9.56, 7.91, 27.79], [-9.84, 5.34, 28.53], [-10.54, 0.66, 28.29], [-0.65, 6.09, 28.96], [-0.27, 2.85, 40.41], [-0.27, 5.18, 40.38], [-0.27, 7.88, 39.88], [-7.6, 5.74, 39.95], [-4.58, 5.74, 39.94], [-3.87, 8.47, 39.42], [-8.32, 8.47, 39.42], [-2.24, 6.3, 39.49], [-9.94, 6.3, 39.49], [-0.27, 0.17, 38.24], [-0.27, 2.6, 38.03], [-0.27, 5.39, 37.65], [-1.85, 7.77, 37.6], [-10.33, 7.77, 37.6], [-3.8, 5.79, 37.23], [-8.38, 5.79, 37.23], [-2.21, 3.63, 36.98], [-9.97, 3.63, 36.98], [-0.27, 7.13, 35.87], [-0.27, 0.13, 35.81], [-0.26, 2.91, 35.34], [-1.82, 5.31, 35.3], [-10.37, 5.31, 35.3], [-9.7, 8.1, 34.92], [-2.55, 8.04, 34.81], [-8.09, 5.94, 34.81], [-4.12, 5.87, 34.8], [-0.19, 4.57, 33.48], [-0.21, 6.98, 33.51], [-0.54, 0.32, 32.9], [-7.69, 7.61, 33.14], [-4.69, 7.29, 33.05], [-9.61, 5.28, 32.49], [-2.54, 5.53, 32.63], [-2.14, 7.98, 32.28], [-10.04, 8.6, 32.53], [-6.36, 6.69, 31.33], [-0.42, 4.43, 31.04], [-0.06, 7.65, 30.94], [-1.92, 0.23, 30.24], [-10.49, 0.63, 30.49], [-3.69, 7.52, 30.58], [-8.79, 7.65, 30.68], [-2.64, 5.4, 29.82], [-10.18, 5.71, 30.14], [-6.09, 7.57, 40.41], [-6.09, 0.46, 40.38], [-6.09, 3.16, 39.88], [-1.78, 1.03, 39.95], [-10.4, 1.03, 39.94], [-9.69, 3.76, 39.42], [-2.5, 3.75, 39.42], [-8.07, 1.58, 39.49], [-4.12, 1.59, 39.49], [-6.09, 4.88, 38.24], [-6.09, 7.31, 38.03], [-6.1, 0.67, 37.65], [-7.67, 3.06, 37.6], [-4.51, 3.06, 37.6], [-9.62, 1.07, 37.23], [-2.56, 1.07, 37.23], [-8.03, 8.34, 36.98], [-4.15, 8.35, 36.98], [-6.09, 2.41, 35.87], [-6.09, 4.85, 35.81], [-6.09, 7.62, 35.34], [-7.65, 0.59, 35.3], [-4.54, 0.6, 35.3], [-3.83, 3.34, 34.91], [-8.41, 3.3, 34.79], [-2.22, 1.18, 34.76], [-9.95, 1.22, 34.73], [-6.02, 9.33, 33.52], [-6.05, 2.3, 33.5], [-6.64, 4.99, 33.06], [-1.83, 2.8, 33.01], [-10.46, 2.61, 32.81], [-3.61, 0.54, 32.63], [-8.25, 0.85, 32.45], [-8.11, 3.25, 32.16], [-4.1, 3.34, 32.46], [-0.59, 2.04, 31.08], [-5.96, 9.09, 31.1], [-5.67, 2.43, 30.82], [-7.69, 4.9, 30.43], [-4.74, 4.99, 30.95], [-8.27, 2.23, 29.93], [-2.84, 2.91, 30.32], [-7.54, 0.03, 29.49], [-4.23, 0.77, 29.87]], "largest_force_eV_per_A": 0.06}, "notes_on_the_results": {"warnings": ["The slab of NdRhO₃ carries a field, by which its levels are put 0.12 eV lower at the interface than in its middle. The values are less sure for that.", "Alone, the slab of NdRhO₃ has states deep in its gap, as a face that isn't fully reconstructed does. Its bare levels, the dipole and the work may therefore be far from a real surface's, and so may the line-up where the crystals hardly bond.", "The joined cell has rearranged, moving an atom of Pd in Pd₂Si by 1.6 Å, and another search could end elsewhere.", "The crystals have begun to react or mix, and the values include that. These atoms have lost at least half of their shortest bonds to their own crystal, and are bonded to the other: 1 O of NdRhO₃ (from Rh to Si)."]}, "run_times": ["structure search with the learned potential PET-MAD and D3 (290 atoms): 1,268 s on 16 vCPUs (AMD EPYC).", "r²SCAN+rVV10 potentials and edges of a bulk crystal in our DFT code (20 atoms): 7 s on 16 vCPUs (AMD EPYC).", "HSE06 band edges of a bulk crystal in our DFT code (20 atoms): 101 s on 60 vCPUs (Intel Xeon).", "r²SCAN+rVV10 relaxation of a slab in our DFT code, 7 runs (90 to 290 atoms): 126 to 3,544 s each on 16 vCPUs (AMD EPYC, Intel Xeon).", "r²SCAN+rVV10 single point of a slab in our DFT code, 6 runs (200 to 290 atoms): 161 to 1,769 s each on 60 vCPUs (AMD EPYC, Intel Xeon).", "r²SCAN+rVV10 single point of a slab in our DFT code (90 atoms): 231 s on 16 vCPUs (Intel Xeon)."]}